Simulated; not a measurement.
{"property": "how strain changes a point defect's energies", "host": "rock-salt MgO", "formula": "MgO", "defect": "Cr on a site of Mg", "symbol": "Cr_Mg", "method": "Plane-wave PAW DFT, in a supercell of 160 sites with one k-point away from Γ, Gaussian smearing of 0.01 eV and no symmetry, at 0 K and without vibrations, dispersion or spin–orbit coupling. Each charge starts from its own lowest site, structure and spin, which a search of many sites, rebonded shapes and random moves had found in r²SCAN and HSE06, without strain. HSE06 relaxed the atoms to 0.005 eV/Å without strain, and to 0.01 at each strain of the series. DD-r²SCAN and r²SCAN each moved the atoms again, without strain. Each method has its own lattice and elastic constants, and its cutoff's middle is 510 eV in HSE06, 570 eV in DD-r²SCAN and 570 eV in r²SCAN. DD-r²SCAN is a dielectric-dependent global hybrid on r²SCAN, whose 33.3% of exact exchange is the inverse of r²SCAN's optical permittivity. G₀W₀ gives only the slope of the host's gap, on r²SCAN's orbitals and lattice and among 6×6×6 k-points. Each relaxed cell was searched for lower electronic states, with an open shell's net spin held. A strained one starts from the unstrained structure and magnetic order, so another form may come lower under strain. Dipoles come from the stress less the perfect supercell's, averaged over the defect's own symmetry. Charged formation energies have Kumagai and Oba's correction, with r²SCAN's static permittivity and its slope in the strain. Their dipoles take the band edge's own slope, in place of the program's estimated offset.", "known_error": "Against measurements, and as a share of their mean size, HSE06 missed the volumes of 12 dopants in Si, Ge, GaAs and diamond by 20% on average, the pressure shifts of 16 levels in Si, Ge, GaAs and InP by 19%, and the traceless dipoles of 6 defects in Si and diamond by 26%, with every clear sign right. Most of those levels' shifts are largely the band's own. No other host was checked, and so no oxide or nitride.", "definitions": "Strain and stress are positive in tension. The conventional cell's a lies along x and its b in the plane of x and y, and tensors are listed as xx, yy, zz, yz, xz and xy. The elastic dipole is minus the formation energy's slope in the strain, with the atoms' chemical potentials fixed. The relaxation volume is that energy's slope in the pressure, where 1 Å³ is 6.24 meV/GPa. It's the crystal's change of volume at a fixed number of sites. An atom's listed neighbours are only its nearest, and may leave out bonds that are over about a tenth longer. A charged defect's values depend on where its electrons go, and have the Fermi level tied to the valence band's top unless they name the conduction band. Where a strain splits either edge, dipoles and slopes take its mean, while the series takes the highest valence state and the lowest conduction one. Under biaxial strain the crystal is a film on the named plane with a free face, and under uniaxial stress a bar along the named direction with free sides, both by linear elasticity. Slopes are for the printed orientation under each equivalent plane or direction. The series takes at each sign the one that lowers the energy most, as if the defect could turn. Each charge is oriented and turned by itself, so the difference of two charges' printed slopes needn't be a level's.", "notes": ["All the methods share a supercell and k-point that needn't have the host's symmetry. Where an unpaired electron has nearly equal orbitals to choose from, that can pick one or turn the dipole."], "host_crystal": {"space_group": "Fm-3m", "a_b_c_Å": {"HSE06": [4.202, 4.202, 4.202], "DD-r²SCAN": [4.166, 4.166, 4.166], "r²SCAN": [4.204, 4.204, 4.204]}, "volume_per_atom_Å3": {"HSE06": 9.27, "DD-r²SCAN": 9.04, "r²SCAN": 9.29}, "bulk_modulus_GPa": {"HSE06": 167, "DD-r²SCAN": 181, "r²SCAN": 167}, "elastic_constants_in_HSE06_GPa": {"C11": 306, "C12": 97, "C44": 155}, "band_gap_eV": {"HSE06": 6.55, "DD-r²SCAN": 8.94, "r²SCAN": 5.69}, "gap_under_pressure_meV_per_GPa": {"HSE06": 64.5, "DD-r²SCAN": 64.7, "r²SCAN": 61.2, "G₀W₀": 73.0}, "dipole_to_add_per_unit_charge_for_the_conduction_band_in_HSE06_eV": [10.8, 10.8, 10.8, 0.0, 0.0, 0.0]}, "states": [{"charge": 2, "net_spin_μB": 2, "structure_in_HSE06": {"point_group_within_0.04_Å": "4/mmm", "in_words": "One Cr has 6 O at 1.92 to 1.99 Å, and lies on a site of Mg, which in the perfect crystal has 6 neighbours at a mean 2.10 Å. The largest moments, in μB, are 1.89 on Cr.", "nearest_atoms_Å": ["Cr 0.00 0.00 0.00", "O -1.92 0.00 0.00", "O 0.00 1.92 0.00", "O 0.00 -1.92 0.00", "O 1.92 0.00 0.00", "O 0.00 0.00 -1.99", "O 0.00 0.00 1.99"]}, "Bader_charges_and_volumes_in_HSE06": "Cr +2.13 e and 6.7 Å³; the perfect host's Mg +1.74 e and 4.5 Å³; the perfect host's O -1.74 e and 14.1 Å³", "elastic_dipole_eV": {"HSE06": [0.6, 0.6, 1.1, 0.0, 0.0, 0.0], "DD-r²SCAN": [0.6, 0.6, 1.2, 0.0, 0.0, 0.0], "r²SCAN": [1.0, 1.0, 1.6, 0.0, 0.0, 0.0]}, "relaxation_volume_Å3": {"HSE06": 0.8, "DD-r²SCAN": 0.7, "r²SCAN": 1.2}, "relaxation_volume_with_the_Fermi_level_at_the_conduction_band_Å3": {"HSE06": 21.4, "DD-r²SCAN": 21.4, "r²SCAN": 20.8}, "slopes_of_the_formation_energy": {"meV_per_%_of_biaxial_strain": {"(0 0 1)": {"HSE06": -5, "DD-r²SCAN": -4, "r²SCAN": -10}, "(0 1 0), (1 0 0)": {"HSE06": -14, "DD-r²SCAN": -14, "r²SCAN": -20}}, "meV_per_%_of_strain_under_uniaxial_stress": {"[1 1 0], [1 -1 0]": {"HSE06": -3, "DD-r²SCAN": -2, "r²SCAN": -5}, "[1 0 -1], [0 1 1], [1 0 1], [0 1 -1]": {"HSE06": -6, "DD-r²SCAN": -7, "r²SCAN": -9}}}}, {"charge": 1, "net_spin_μB": 3, "structure_in_HSE06": {"point_group_within_0.04_Å": "m-3m", "in_words": "One Cr has 6 O at 2.02 Å, and lies on a site of Mg, which in the perfect crystal has 6 neighbours at a mean 2.10 Å. The largest moments, in μB, are 2.73 on Cr.", "nearest_atoms_Å": ["Cr 0.00 0.00 0.00", "O -2.02 0.00 0.00", "O 0.00 2.02 0.00", "O 0.00 0.00 -2.02", "O 0.00 0.00 2.02", "O 0.00 -2.02 0.00", "O 2.02 0.00 0.00"]}, "Bader_charges_and_volumes_in_HSE06": "Cr +1.85 e and 7.6 Å³", "elastic_dipole_eV": {"HSE06": [-1.0, -1.0, -1.0, 0.0, 0.0, 0.0], "DD-r²SCAN": [-0.8, -0.8, -0.8, 0.0, 0.0, 0.0], "r²SCAN": [-0.8, -0.8, -0.8, 0.0, 0.0, 0.0]}, "relaxation_volume_Å3": {"HSE06": -1.0, "DD-r²SCAN": -0.7, "r²SCAN": -0.8}, "relaxation_volume_with_the_Fermi_level_at_the_conduction_band_Å3": {"HSE06": 9.3, "DD-r²SCAN": 9.6, "r²SCAN": 9.0}, "slopes_of_the_formation_energy": {"meV_per_%_of_biaxial_strain": {"(0 0 1), (0 1 0), (1 0 0)": {"HSE06": 14, "DD-r²SCAN": 11, "r²SCAN": 11}}, "meV_per_%_of_strain_under_uniaxial_stress": {"[1 1 0], [1 -1 0], [1 0 -1], [0 1 1], [1 0 1], [0 1 -1]": {"HSE06": 7, "DD-r²SCAN": 5, "r²SCAN": 5}}}}, {"charge": 0, "net_spin_μB": 4, "structure_in_HSE06": {"point_group_within_0.04_Å": "4/mmm", "in_words": "One Cr has 4 O at 2.10 Å, 2 O at 2.25 Å and 12 Mg at 2.97 to 2.98 Å, and lies on a site of Mg, which in the perfect crystal has 6 neighbours at a mean 2.10 Å. The largest moments, in μB, are 3.52 on Cr.", "nearest_atoms_Å": ["Cr 0.00 0.00 0.00", "O 0.00 0.00 -2.10", "O 0.00 0.00 2.10", "O 2.10 0.00 0.00", "O -2.10 0.00 0.00", "O 0.00 -2.25 0.00", "O 0.00 2.25 0.00", "Mg -2.10 0.00 2.10", "Mg 2.10 0.00 -2.10", "Mg -2.10 0.00 -2.10", "Mg 2.10 0.00 2.10", "Mg -2.09 2.13 0.00", "Mg 0.00 2.13 2.09", "Mg 2.09 2.13 0.00", "Mg -2.09 -2.13 0.00", "Mg 0.00 -2.13 -2.09", "Mg 2.09 -2.13 0.00", "Mg 0.00 2.13 -2.09", "Mg 0.00 -2.13 2.09"]}, "Bader_charges_and_volumes_in_HSE06": "Cr +1.42 e and 9.2 Å³", "elastic_dipole_eV": {"HSE06": [0.8, 7.6, 0.8, 0.0, 0.0, 0.0], "DD-r²SCAN": [1.4, 8.1, 1.4, 0.0, 0.0, 0.0], "r²SCAN": [0.6, 7.9, 0.6, 0.0, 0.0, 0.0]}, "relaxation_volume_Å3": {"HSE06": 3.0, "DD-r²SCAN": 3.2, "r²SCAN": 2.9}, "slopes_of_the_formation_energy": {"meV_per_%_of_biaxial_strain": {"(0 0 1), (1 0 0)": {"HSE06": -79, "DD-r²SCAN": -87, "r²SCAN": -82}, "(0 1 0)": {"HSE06": 32, "DD-r²SCAN": 21, "r²SCAN": 36}}, "meV_per_%_of_strain_under_uniaxial_stress": {"[1 1 0], [1 -1 0], [0 1 1], [0 1 -1]": {"HSE06": -38, "DD-r²SCAN": -41, "r²SCAN": -39}, "[1 0 -1], [1 0 1]": {"HSE06": 15, "DD-r²SCAN": 10, "r²SCAN": 17}}}}], "levels": [{"transition": "(+2/+1)", "above_the_valence_band_eV": {"HSE06": 0.58, "DD-r²SCAN": 1.05, "r²SCAN": 0.18}, "growth_of_its_distance_from_the_valence_band_meV_per_GPa": {"HSE06": -11, "DD-r²SCAN": -9, "r²SCAN": -12}, "growth_of_its_distance_from_the_conduction_band_meV_per_GPa": {"HSE06": 75, "DD-r²SCAN": 74, "r²SCAN": 73}}, {"transition": "(+1/0)", "above_the_valence_band_eV": {"HSE06": 4.48, "DD-r²SCAN": 5.57, "r²SCAN": 4.05}, "growth_of_its_distance_from_the_valence_band_meV_per_GPa": {"HSE06": 25, "DD-r²SCAN": 25, "r²SCAN": 23}, "growth_of_its_distance_from_the_conduction_band_meV_per_GPa": {"HSE06": 40, "DD-r²SCAN": 40, "r²SCAN": 38}}], "agreement_of_the_methods": "Each of the defect's volumes and slopes has 3 methods. Of the 17 that aren't close to zero, they agree on every sign, and their range is a median 23% of the largest size. They agree on the order of the charges' volumes.", "series_in_HSE06": {"hydrostatic_pressure": {"volume_change_%": [-1.5, 0.0, 1.5], "pressure_GPa": [2.59, 0.0, -2.42], "band_gap_eV": [6.718, 6.554, 6.395], "charge_+2": {"change_in_formation_energy_meV": [13, 0, -13], "the_same_at_the_conduction_band_meV": [340, 0, -332], "mean_distance_from_Cr_to_its_6_nearest_O_Å": [1.934, 1.939, 1.944]}, "charge_+1": {"change_in_formation_energy_meV": [-14, 0, 15], "the_same_at_the_conduction_band_meV": [149, 0, -144], "mean_distance_from_Cr_to_its_6_nearest_O_Å": [2.015, 2.022, 2.029]}, "charge_0": {"change_in_formation_energy_meV": [47, 0, -45], "mean_distance_from_Cr_to_its_6_nearest_O_Å": [2.136, 2.146, 2.155]}, "(+2/+1)_above_the_valence_band_eV": [0.553, 0.58, 0.608], "(+1/0)_above_the_valence_band_eV": [4.542, 4.48, 4.42]}, "biaxial_strain_on_(0 0 1)_unless_another_is_named": {"strain_%": [-2.0, -1.0, 0.0, 1.0, 2.0], "stress_GPa": [-7.76, -3.63, 0.0, 3.2, 6.02], "volume_change_per_unit_strain": 1.36, "band_gap_eV": [6.792, 6.671, 6.554, 6.392, 6.232], "rise_of_the_valence_top_beyond_its_mean_slope_meV": [51, 29, 0, 15, 28], "charge_+2": {"plane": ["(0 0 1)", "(0 0 1)", null, "(0 1 0)", "(0 1 0)"], "change_in_formation_energy_meV": [99, 59, 0, 14, 12], "the_same_at_the_conduction_band_meV": [574, 293, 0, -311, -633], "mean_distance_from_Cr_to_its_6_nearest_O_Å": [1.931, 1.935, 1.939, 1.944, 1.948]}, "charge_+1": {"change_in_formation_energy_meV": [25, 15, 0, 29, 55], "the_same_at_the_conduction_band_meV": [263, 132, 0, -134, -267], "mean_distance_from_Cr_to_its_6_nearest_O_Å": [2.008, 2.015, 2.022, 2.028, 2.033]}, "charge_0": {"plane": ["(0 1 0)", "(0 1 0)", null, "(0 0 1)", "(0 0 1)"], "change_in_formation_energy_meV": [-61, -32, 0, -81, -159], "mean_distance_from_Cr_to_its_6_nearest_O_Å": [2.132, 2.139, 2.146, 2.156, 2.167]}, "(+2/+1)_above_the_valence_band_eV": [0.507, 0.536, 0.58, 0.594, 0.623], "(+1/0)_above_the_valence_band_eV": [4.394, 4.434, 4.48, 4.371, 4.267]}, "uniaxial_stress_along_[1 1 0]_unless_another_is_named": {"strain_%": [-1.0, 0.0, 1.0], "stress_GPa": [-3.36, 0.0, 3.15], "volume_change_per_unit_strain": 0.65, "band_gap_eV": [6.59, 6.554, 6.438], "rise_of_the_valence_top_beyond_its_mean_slope_meV": [33, 0, 45], "charge_+2": {"direction": ["[1 1 0]", null, "[1 0 -1]"], "change_in_formation_energy_meV": [67, 0, 83], "the_same_at_the_conduction_band_meV": [138, 0, -150], "mean_distance_from_Cr_to_its_6_nearest_O_Å": [1.937, 1.939, 1.941]}, "charge_+1": {"change_in_formation_energy_meV": [26, 0, 52], "the_same_at_the_conduction_band_meV": [62, 0, -65], "mean_distance_from_Cr_to_its_6_nearest_O_Å": [2.019, 2.022, 2.025]}, "charge_0": {"direction": ["[1 0 -1]", null, "[1 1 0]"], "change_in_formation_energy_meV": [-16, 0, -39], "mean_distance_from_Cr_to_its_6_nearest_O_Å": [2.142, 2.146, 2.151]}, "(+2/+1)_above_the_valence_band_eV": [0.539, 0.58, 0.548], "(+1/0)_above_the_valence_band_eV": [4.439, 4.48, 4.389]}}, "run_times": ["HSE06 relaxation and search for lower states of the perfect supercell, in the DFT code (160 atoms): 27 s on one H100.", "HSE06 relaxation and search for lower states, in the DFT code, 3 runs (160 atoms): 28 to 60 s each on one H100.", "HSE06 relaxations and searches for lower states under strain of the perfect supercell, in the DFT code (160 atoms): 40 s on one H100.", "HSE06 relaxations and searches for lower states under strain of the perfect supercell, in the DFT code, 4 runs (160 atoms): 38 to 82 s each on one H200.", "HSE06 relaxations and searches for lower states under strain, in the DFT code, 3 runs (160 atoms): 150 to 316 s each on one H100.", "DD-r²SCAN relaxation and search for lower states of the perfect supercell, in the DFT code (160 atoms): 33 s on one H200.", "DD-r²SCAN relaxation and search for lower states, in the DFT code, 3 runs (160 atoms): 40 to 69 s each on one H100.", "r²SCAN relaxation and search for lower states of the perfect supercell, in the DFT code (160 atoms): 104 s on 8 vCPUs (AMD EPYC).", "r²SCAN relaxation and search for lower states, in the DFT code, 3 runs (160 atoms): 235 to 676 s each on 8 vCPUs (Intel Xeon)."]}